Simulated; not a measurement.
{"series": "Reactions of TiH2I2 in the gas: exchange at Ti–I", "what_changes": "the other molecule", "about": "These values are gathered from the members' own records, and the series may have further members that aren't given here. A pair of members is compared in the methods that have both. The methods disagree on it if two put it in opposite orders, each by more than any stated margin, and it's otherwise too close to tell if one is within that margin. Signs are counted likewise. A percentage is null where the mean size is within the margin. Agreement between methods doesn't show that they're right.", "quantities": [{"quantity": "the reaction's enthalpy at 298 K, in kJ/mol", "methods_and_checks": ["Single points in def2-TZVPD in PySCF, on ωB97X-D3(BJ) structures (or in a few cases ωB97X-V's) that the learned potential OrbMol-v2 proposed, with harmonic thermal terms. Each is one reaction of free molecules in the gas, which was listed by rule, and the pair may react faster in another way. Against measurements on small molecules, ωB97M-V missed three of our five marks. Its reaction enthalpies are off by 7 kJ/mol on average (8%) in 27 cases with no transition metal, which passed, and by 20 (24%) in 14 with one, which missed. Its 16 rates of abstraction are off threefold on average, which passed. Its 12 other rates are off twentyfold, and their changes between like cases by 106%, which missed. The worst are its only two of transition metals: Ti(NMe2)4 with NH3 is ten million times too slow, for no known reason, and Fe(CO)4 with H2, which changes spin, 20,000 times too fast. Its 20 activation energies are off by 7 kJ/mol (42%), which missed. In that order CCSD(T), which lacks that Ti case, is off by 6%, 16%, elevenfold, eightfold and 21%. Four more cases have no calculated rate. Nearly all the rates are of silanes and germanes, and none is of Mo, W, Ru, Rh or Ir, nor of an exchange between centres, a silylation, an addition to an oxo or a transfer of O."], "members": [{"member": "TiH2I2 + AlH3 → TiH3I + AlH2I", "note": "Its own record has doubts.", "ωB97M-V": 36.7, "PW6B95-D3(BJ)": 48.0, "PBE0-D3(BJ)": 45.9, "r²SCAN-D4": 52.1}, {"member": "TiH2I2 + BH3 → TiH3I + BH2I", "note": "Its own record has doubts.", "ωB97M-V": 114.8, "PW6B95-D3(BJ)": 123.7, "PBE0-D3(BJ)": 120.8, "r²SCAN-D4": 127.7}, {"member": "TiH2I2 + H2 → TiH3I + HI", "ωB97M-V": 172.7, "PW6B95-D3(BJ)": 188.9, "PBE0-D3(BJ)": 186.4, "r²SCAN-D4": 197.3}, {"member": "TiH2I2 + SiH4 → TiH3I + SiH3I", "note": "Its own record has doubts.", "ωB97M-V": 111.9, "PW6B95-D3(BJ)": 124.1, "PBE0-D3(BJ)": 121.0, "r²SCAN-D4": 130.5}], "agreement": {"margin": 4.0, "all methods": {"on_each_member's_sign": {"agree": 4, "disagree": 0}, "on_each_pair's_order": {"agree": 5, "disagree": 0, "too_close_to_tell": 1}}, "PW6B95-D3(BJ) against ωB97M-V": {"on_each_member's_sign": {"agree": 4, "disagree": 0}, "on_each_pair's_order": {"agree": 5, "disagree": 0, "too_close_to_tell": 1}, "mean_difference": 12.2, "mean_absolute_difference_as_percent_of_the_mean_size": 11.1, "mean_absolute_difference_in_changes_between_members_as_percent_of_their_mean_size": 5.5}, "PBE0-D3(BJ) against ωB97M-V": {"on_each_member's_sign": {"agree": 4, "disagree": 0}, "on_each_pair's_order": {"agree": 5, "disagree": 0, "too_close_to_tell": 1}, "mean_difference": 9.5, "mean_absolute_difference_as_percent_of_the_mean_size": 8.7, "mean_absolute_difference_in_changes_between_members_as_percent_of_their_mean_size": 5.6}, "r²SCAN-D4 against ωB97M-V": {"on_each_member's_sign": {"agree": 4, "disagree": 0}, "on_each_pair's_order": {"agree": 5, "disagree": 0, "too_close_to_tell": 1}, "mean_difference": 17.9, "mean_absolute_difference_as_percent_of_the_mean_size": 16.4, "mean_absolute_difference_in_changes_between_members_as_percent_of_their_mean_size": 9.3}}}]}